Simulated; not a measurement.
{"property": "nucleation of a metal on a surface: a small cluster, flat against heaped", "metal": "Fe", "atoms": 3, "substrate": "a free monolayer of MoS₂, with one top S in 16 missing", "series": ["Fe clusters on a free monolayer of MoS₂, with one top S in 16 missing, by the number of atoms", "Clusters of 3 atoms on a free monolayer of MoS₂, with one top S in 16 missing, by the metal", "Clusters of 3 Fe atoms, by the substrate"], "slab": "The sheet has the bulk crystal's lattice, and one atom is held so that it can't drift. Its cell has 47 atoms.", "method": "Plane-wave PAW DFT in our DFT code, with a dipole correction, a 2×2 k-mesh and 0.03 eV of Gaussian smearing, from which the energies are extrapolated to none. r²SCAN+rVV10 (cutoff 510 eV) chose the structures. PBEsol (420 eV) and rev-vdW-DF2 (420 eV) relaxed those again wherever they give a value, with no wider search. All are on r²SCAN+rVV10's lattice. In our DFT code each final energy had a search for lower electronic states with collinear spins, which doesn't try every magnetic order. There is no spin–orbit, zero-point or thermal term, and no vibrations were calculated. The free atom is in each method's lowest state, which needn't be the real atom's.", "search": "The learned potentials PET-MAD-S v1.6.0 and PET-OMat-S v1.0.0 (with D3) and a third one relaxed 370 random, grown and altered starts, and any that split or came within 4.3 Å of its periodic image was dropped. r²SCAN+rVV10 at 450 eV on a 1×1 k-mesh shifted off Γ began to relax 20 of their low structures, and went on with 9, of which 4 had the full settings. A potential also chose some of the relaxations' steps, but every structure here ends on DFT's own forces (at most 0.06 eV/Å, or 0.08 in the other relaxed methods).", "definitions": "A cluster is heaped if an atom sits on top of others, or stands over 1.2 Å above one and clearly further from the slab, so an upright one counts. Any other is called flat, and can be tilted, puckered or even three-dimensional. Either may be a saddle. One under which a bond of the slab has parted counts apart, as reacted. Reactions, alloying and defects weren't searched for. But for their difference, the energies are of the lower of flat and heaped, and a positive binding is a gain.", "known_errors": "This method missed our own marks against measurements. In r²SCAN+rVV10, dimers' binding on metals had a median error of 47% (0.09 eV; always guessing the measured median gives 34%), too strong in 6 of 14, with the right sign in 10 of 11 changes over 0.1 eV. Lone atoms' binding, nearly all on metals, had a median error of 26% (0.53 eV; always guessing the measured median gives 15%), too strong in 21 of 26, with the right sign in 48 of 62 changes over 0.1 eV. Whether the flat cluster of six is the lower gave the observed wetting in 50 of 59 pairs, and wrongly said 'wets' in 9 and 'does not wet' in 0, while guessing that metals alone are wetted gets 50. No nitride, silica or passivated face was among these. A search of twice the effort from another seed, on 25 random pairs of this sort, ended over 0.1 eV lower for 8 of 129 structures and as much higher for 1 (by at most 1.2 eV, or 11% of that one's binding against free atoms). It found 6 forms that the first hadn't, and missed 3. With a denser mesh (and a metal one layer thicker) or a wider sheet, the binding per atom of 12 clusters of four against free atoms moved by at most 0.09 eV (2%). Heaped less flat moved by at most 0.11 eV (10% of its mean size), but for one case whose new search missed the lowest heap, by 2.0 eV.", "doubts": ["The lone adatom sits in the cell's one vacancy, so a binding against lone adatoms or smaller clusters sets one cluster on one vacancy against parts that each have their own. It's far weaker than the binding of an atom that arrives over the perfect sheet, and a negative value doesn't mean that the atoms repel.", "Some of these results are doubtful; see the notes after them."], "energies_eV": {"heaped less flat, for the whole cluster (positive if flat is lower)": {"r²SCAN+rVV10": 0.67, "rev-vdW-DF2": 0.64}, "binding per atom, against lone adatoms": {"r²SCAN+rVV10": -0.42, "PBEsol": 0.01, "rev-vdW-DF2": -0.22}, "binding of the last atom, against a lone adatom": {"r²SCAN+rVV10": -0.17, "PBEsol": 0.41, "rev-vdW-DF2": -0.04}, "energy per atom over the bulk metal": {"r²SCAN+rVV10": 1.54, "PBEsol": 1.42, "rev-vdW-DF2": 1.5}, "binding per atom, against free atoms": {"r²SCAN+rVV10": 3.35, "PBEsol": 4.23, "rev-vdW-DF2": 3.54}}, "agreement_on_the_sign": {"heaped less flat, for the whole cluster (positive if flat is lower)": "all 2 methods agree", "binding per atom, against lone adatoms": "too close to tell, as a value is within 0.04 eV of zero"}, "changes_of_form": ["In PBEsol the heaped cluster became flat."], "reacted_over_the_lowest_intact_in_r²SCAN+rVV10_eV": -0.97, "structures_in_r²SCAN+rVV10": {"surface_cell_ang": [[12.69, 0.0], [-6.35, 10.99]], "flat": {"shape": "planar", "raised_atoms": 0, "distances_between_neighbours_ang": [2.28, 2.28, 2.39], "each_atom's_nearest_in_the_slab_ang": ["S 2.31, S 2.31, Mo 2.63, Mo 2.63", "S 2.25, S 2.26", "S 2.25, S 2.26"], "heights_over_the_clean_slab's_highest_atom_but_H_ang": [0.41, 0.57, 0.57], "largest_move_of_a_slab_atom_but_H_ang": 0.23, "bader_charge_e": 1.14, "atoms'_Hirshfeld_moments_muB": [2.8, 2.7, 2.7], "moment_of_the_cell_muB": 10.0, "highest_filled_and_lowest_empty_level_on_the_mesh_from_the_vacuum_eV": [-4.61, -4.14], "binding_within_the_cluster_lifted_off_and_frozen_eV": 4.27, "binding_of_that_frozen_cluster_to_the_slab_eV": 5.77, "distance_to_its_periodic_image_ang": 10.3, "atoms_from_its_middle_ang": ["Fe 1.11 -0.64 -0.10", "Fe -1.16 -0.71 0.05", "Fe 0.04 1.36 0.05"], "nearest_slab_atoms_ang": ["S -3.24 -0.02 -0.47", "S -1.60 2.81 -0.47", "S 1.71 2.78 -0.52", "S -1.55 -2.87 -0.52", "S 1.67 -2.84 -0.52", "S 3.30 -0.03 -0.52", "Mo 1.73 0.93 -2.13", "Mo 0.06 -1.96 -2.13", "Mo -1.58 0.91 -2.00", "Mo 0.06 3.65 -2.08", "Mo -3.14 -1.88 -2.08", "Mo 3.24 -1.87 -2.12"]}, "heaped": {"shape": "planar", "raised_atoms": 1, "distances_between_neighbours_ang": [2.19, 2.31, 2.41], "each_atom's_nearest_in_the_slab_ang": ["Mo 2.61, Mo 2.61, S 2.70, S 2.72, Mo 2.94", "S 2.29, S 2.30", "S 3.99"], "heights_over_the_clean_slab's_highest_atom_but_H_ang": [0.35, 1.32, 2.71], "largest_move_of_a_slab_atom_but_H_ang": 0.11, "bader_charge_e": 0.76, "atoms'_Hirshfeld_moments_muB": [2.9, 2.7, 3.4], "moment_of_the_cell_muB": 8.0, "highest_filled_and_lowest_empty_level_on_the_mesh_from_the_vacuum_eV": [-4.4, -4.04], "binding_within_the_cluster_lifted_off_and_frozen_eV": 4.26, "binding_of_that_frozen_cluster_to_the_slab_eV": 5.11, "distance_to_its_periodic_image_ang": 11.0, "atoms_from_its_middle_ang": ["Fe -0.08 0.84 -1.11", "Fe -0.07 -1.26 -0.14", "Fe 0.15 0.42 1.25"], "nearest_slab_atoms_ang": ["S -1.65 -2.30 -1.44", "S 1.51 -2.30 -1.44", "Mo -1.66 1.31 -3.12", "Mo 1.53 1.31 -3.11", "S -1.60 3.05 -1.47", "S 1.47 3.05 -1.47", "Mo -0.07 -1.38 -3.03", "S -3.17 0.40 -1.49", "S 3.05 0.40 -1.49"]}, "reacted": {"shape": "planar", "distances_between_neighbours_ang": [2.31, 2.5, 3.24], "each_atom's_nearest_in_the_slab_ang": ["S 2.24, S 2.36, Mo 2.51", "S 2.24, S 2.26, S 2.28", "S 2.34, Mo 2.54, Mo 2.66"], "heights_over_the_clean_slab's_highest_atom_but_H_ang": [0.38, 1.01, 0.39], "slab_bonds_parted": {"Mo–S": 3}, "largest_move_of_a_slab_atom_but_H_ang": 2.63, "bader_charge_e": 1.71, "atoms'_Hirshfeld_moments_muB": [2.8, 3.0, 3.1], "moment_of_the_cell_muB": 8.0, "highest_filled_and_lowest_empty_level_on_the_mesh_from_the_vacuum_eV": [-5.17, -4.85], "distance_to_its_periodic_image_ang": 10.0, "atoms_from_its_middle_ang": ["Fe -0.43 1.08 -0.21", "Fe 1.61 0.22 0.42", "Fe -1.19 -1.30 -0.21"], "nearest_slab_atoms_ang": ["S -0.28 -0.18 1.63", "S 1.88 -1.77 -0.59", "S 3.47 1.11 -0.51", "S -2.74 1.06 -0.68", "Mo -1.30 2.02 -2.37", "Mo 0.31 -0.71 -2.17", "Mo -2.80 -0.74 -2.25", "S -1.21 3.73 -0.67", "Mo -1.24 -3.45 -2.16", "Mo 1.86 1.99 -2.10", "S -4.32 -1.65 -0.61", "Mo 3.49 -0.75 -2.10"]}}, "lone_adatom": {"binding_against_the_free_atom_eV": {"r²SCAN+rVV10": 3.76, "PBEsol": 4.22, "rev-vdW-DF2": 3.75}, "in_r²SCAN+rVV10": {"each_atom's_nearest_in_the_slab_ang": ["Mo 2.56, Mo 2.56, Mo 2.67, S 2.88, S 2.89"], "heights_over_the_clean_slab's_highest_atom_but_H_ang": [0.2], "largest_move_of_a_slab_atom_but_H_ang": 0.17, "bader_charge_e": 0.49, "atoms'_Hirshfeld_moments_muB": [3.3], "moment_of_the_cell_muB": 4.0, "highest_filled_and_lowest_empty_level_on_the_mesh_from_the_vacuum_eV": [-4.87, -4.51]}}, "free_atom's_unpaired_electrons": {"r²SCAN+rVV10": 4.0, "PBEsol": 4.0, "rev-vdW-DF2": 4.0, "HSE06+D3(BJ)": 4.0, "r²SCAN+rVV10 in VASP": 4.0}, "bulk_metal_cohesive_energy_eV": {"r²SCAN+rVV10": 4.88, "PBEsol": 5.66, "rev-vdW-DF2": 5.03}, "clean_slab_in_r²SCAN+rVV10": {"band_edges_from_the_vacuum_on_a_3x3_mesh_through_Gamma_eV": [-6.02, -4.85]}, "other_runs": "Those of the lone adatom, the clean slab and the other references are in this pair's record of two atoms, and each smaller cluster's in its own.", "notes_on_the_results": {"doubts": ["With 3 Fe a reacted structure lies lower in r²SCAN+rVV10, so the intact ones that the energies use are only metastable.", "The program questioned the state or energy of the flat cluster of 2 in HSE06+D3(BJ) (dispersion_reference_change)."]}, "run_times": ["relaxations with a learned potential, and not DFT, 4 runs (50 atoms): 1 to 16 s each on one shared H100.", "search for a cluster's structures on the learned potential PET-MAD-S v1.6.0 (50 atoms): 370 s on 8 vCPUs (AMD EPYC).", "search for a cluster's structures on the learned potential PET-OMat-S v1.0.0 (50 atoms): 296 s on 8 vCPUs (AMD EPYC).", "r²SCAN+rVV10 points of a first look at a cluster, in our DFT code, 8 runs (50 atoms): 11 to 22 s each on one H100.", "r²SCAN+rVV10 points of a first look at a cluster (first steps chosen on PET-MAD-S v1.6.0, corrected to them), in our DFT code, 4 runs (50 atoms): 18 to 40 s each on one H100.", "r²SCAN+rVV10 points of a first look at a cluster (first steps chosen on PET-OMat-S v1.0.0, corrected to them), in our DFT code, 8 runs (50 atoms): 17 to 23 s each on one H100.", "r²SCAN+rVV10 points that relax a cluster (first steps chosen on PET-OMat-S v1.0.0, corrected to them), in our DFT code, 6 runs (50 atoms): 20 to 49 s each on one H100.", "r²SCAN+rVV10 points that relax a cluster, in our DFT code, 2 runs (50 atoms): 11 to 22 s each on one H100.", "r²SCAN+rVV10 points that relax a cluster (first steps chosen on PET-MAD-S v1.6.0, corrected to them), in our DFT code (50 atoms): 18 s on one H100.", "r²SCAN+rVV10 points that relax a cluster, with the search for lower states (first steps chosen on PET-OMat-S v1.0.0, corrected to them), in our DFT code, 3 runs (50 atoms): 35 to 51 s each on one H100.", "r²SCAN+rVV10 points that relax a cluster, with the search for lower states (first steps chosen on PET-MAD-S v1.6.0, corrected to them), in our DFT code (50 atoms): 60 s on one H100.", "PBEsol points that relax a cluster, with the search for lower states (first steps chosen on PET-OMat-S v1.0.0, corrected to them), in our DFT code (50 atoms): 27 s on one H100.", "rev-vdW-DF2 points that relax a cluster, with the search for lower states (first steps chosen on PET-OMat-S v1.0.0, corrected to them), in our DFT code (50 atoms): 31 s on one H100.", "r²SCAN+rVV10 single points of a cluster lifted off its slab, with the search for lower states, in our DFT code, 2 runs (3 atoms): 22 to 27 s each on one H100.", "PBEsol points that relax a cluster, with the search for lower states (first steps chosen on PET-MAD-S v1.6.0, corrected to them), in our DFT code (50 atoms): 53 s on one H100.", "rev-vdW-DF2 points that relax a cluster, with the search for lower states (first steps chosen on PET-MAD-S v1.6.0, corrected to them), in our DFT code (50 atoms): 51 s on one H100."]}